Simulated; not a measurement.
{"series": "Adsorption of the methylaluminium chlorides on 4H-SiC(0001), with one H on each top Si atom, beyond DFT", "what_changes": "the number of Cl", "about": "These values are gathered from the members' own records, and the series may have further members that aren't given here. A pair of members is compared in the methods that have both. The methods disagree on it if two put it in opposite orders, each by more than any stated margin, and it's otherwise too close to tell if one is within that margin. Signs are counted likewise. A percentage is null where the mean size is within the margin. Agreement between methods doesn't show that they're right.", "quantities": [{"quantity": "adsorption energy, in eV", "methods_and_checks": ["Plane-wave PAW DFT, with one adsorbate in a periodic slab's cell. A learned potential proposed the poses, r²SCAN+rVV10 relaxed the best, and the other functionals took its lowest structure, which they relaxed again on metals and left as it was elsewhere, so another form may be lower in them. Each value is for the lowest structure found in which the adsorbate stays whole, counted from the clean slab and the free adsorbate, and is negative for binding. A member that reacted in every start, or in effect in its lowest structure, is missing. Reactions weren't searched for and no barrier was calculated, so a member with no remark on a lower product may be only metastable too. Members can also differ in their cell, as each one's coverage shows, and unlike surfaces in their slab's thickness and in how fully they're ended. The methods beyond DFT are single points on r²SCAN+rVV10's structures. The RPA takes the whole slab and PBEsol's orbitals, and rSE adds renormalised single excitations. A CCSD(T)-corrected value is RPA+rSE's on the slab, or failing that r²SCAN+rVV10's, plus CCSD(T)'s difference from it on a capped cluster."], "members": [{"member": "AlMe3", "note": "1.0 per nm²; no bond to the surface; counted from the monomer, though its vapour can be largely dimers; in r²SCAN+rVV10 its class is unchecked against measurements; in CCSD(T) its class is unchecked against measurements; a value beyond DFT has a doubt", "CCSD(T)-corrected": -0.32, "RPA+rSE": -0.34, "RPA": -0.25, "r²SCAN+rVV10": -0.37, "rev-vdW-DF2": -0.36, "RPBE-D3": -0.39, "HSE06-D3": -0.52, "ωB97M-V": -0.45}, {"member": "AlMe2Cl", "note": "1.0 per nm²; no bond to the surface; counted from the monomer, though its vapour can be largely dimers; in r²SCAN+rVV10 its class is unchecked against measurements; in CCSD(T) its class is unchecked against measurements; a value beyond DFT has a doubt", "CCSD(T)-corrected": -0.33, "RPA+rSE": -0.35, "RPA": -0.25, "r²SCAN+rVV10": -0.38, "rev-vdW-DF2": -0.37, "RPBE-D3": -0.4, "HSE06-D3": -0.55, "ωB97M-V": -0.46}, {"member": "AlCl3", "note": "1.0 per nm²; Al partly bonded to the surface's H at 2.05 Å; counted from the monomer, though its vapour can be largely dimers; in r²SCAN+rVV10 its class is unchecked against measurements; in CCSD(T) its class is unchecked against measurements", "CCSD(T)-corrected": -0.39, "RPA+rSE": -0.42, "RPA": -0.29, "r²SCAN+rVV10": -0.45, "rev-vdW-DF2": -0.43, "RPBE-D3": -0.49, "HSE06-D3": -0.68, "ωB97M-V": -0.5}], "agreement": {"margin": 0.05, "all methods": {"on_each_member's_sign": {"agree": 3, "disagree": 0}, "on_each_pair's_order": {"agree": 0, "disagree": 0, "too_close_to_tell": 3}}, "RPA+rSE against CCSD(T)-corrected": {"on_each_member's_sign": {"agree": 3, "disagree": 0}, "on_each_pair's_order": {"agree": 2, "disagree": 0, "too_close_to_tell": 1}, "mean_difference": -0.0233, "mean_absolute_difference_as_percent_of_the_mean_size": 6.7, "mean_absolute_difference_in_changes_between_members_as_percent_of_their_mean_size": null}, "RPA against CCSD(T)-corrected": {"on_each_member's_sign": {"agree": 3, "disagree": 0}, "on_each_pair's_order": {"agree": 0, "disagree": 0, "too_close_to_tell": 3}, "mean_difference": 0.0833, "mean_absolute_difference_as_percent_of_the_mean_size": 24.0, "mean_absolute_difference_in_changes_between_members_as_percent_of_their_mean_size": null}, "r²SCAN+rVV10 against CCSD(T)-corrected": {"on_each_member's_sign": {"agree": 3, "disagree": 0}, "on_each_pair's_order": {"agree": 2, "disagree": 0, "too_close_to_tell": 1}, "mean_difference": -0.0533, "mean_absolute_difference_as_percent_of_the_mean_size": 15.4, "mean_absolute_difference_in_changes_between_members_as_percent_of_their_mean_size": null}, "rev-vdW-DF2 against CCSD(T)-corrected": {"on_each_member's_sign": {"agree": 3, "disagree": 0}, "on_each_pair's_order": {"agree": 2, "disagree": 0, "too_close_to_tell": 1}, "mean_difference": -0.04, "mean_absolute_difference_as_percent_of_the_mean_size": 11.5, "mean_absolute_difference_in_changes_between_members_as_percent_of_their_mean_size": null}, "RPBE-D3 against CCSD(T)-corrected": {"on_each_member's_sign": {"agree": 3, "disagree": 0}, "on_each_pair's_order": {"agree": 2, "disagree": 0, "too_close_to_tell": 1}, "mean_difference": -0.08, "mean_absolute_difference_as_percent_of_the_mean_size": 23.1, "mean_absolute_difference_in_changes_between_members_as_percent_of_their_mean_size": null}, "HSE06-D3 against CCSD(T)-corrected": {"on_each_member's_sign": {"agree": 3, "disagree": 0}, "on_each_pair's_order": {"agree": 2, "disagree": 0, "too_close_to_tell": 1}, "mean_difference": -0.237, "mean_absolute_difference_as_percent_of_the_mean_size": 68.3, "mean_absolute_difference_in_changes_between_members_as_percent_of_their_mean_size": null}, "ωB97M-V against CCSD(T)-corrected": {"on_each_member's_sign": {"agree": 3, "disagree": 0}, "on_each_pair's_order": {"agree": 0, "disagree": 0, "too_close_to_tell": 3}, "mean_difference": -0.123, "mean_absolute_difference_as_percent_of_the_mean_size": 35.6, "mean_absolute_difference_in_changes_between_members_as_percent_of_their_mean_size": null}}}]}